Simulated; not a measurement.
{"formula": "Sc5Ge3C", "space_group": "P6_3/mcm", "property": "Bader charges", "method": {"name": "r²SCAN, with Bader's analysis of the density", "program": "our DFT code", "known_error": "In our tests on over 100 crystals, our DFT code's and VASP's mean charges of an element differed by 0.01 e in the median, and by about 0.3 e at most, in perchlorates, where our DFT code's match a calculation with all the electrons."}, "notes": ["Sites are numbered by element in the order of the structure's list, and are given only where an element's atoms differ by 0.05 e or more.", "A Bader charge is not an oxidation state: in a salt it's usually smaller, and in an alloy it also counts how the atoms share the space.", "Our own script averages the atoms' charges, and gives any maximum of the density on a bond between two like atoms of a non-metal or metalloid to those atoms.", "Electrons between the atoms, as in an electride, count as an atom's unless the density has a maximum there."], "caution": "The crystal's structure or ground state is in some doubt; see the notes after the results.", "structure": {"cell": {"a": 7.959, "c": 5.944}, "sites": [["Sc", "4d", "1/3", "2/3", 0], ["Sc", "6g", 0.2183, 0, 0.25], ["Ge", "6g", 0.5904, 0, 0.25], ["C", "2b", 0, 0, 0]], "relaxed_in": "r²SCAN", "starting_structure": "a guess, made by putting other elements into another crystal's structure, and relaxing or resizing it with learned potentials"}, "values": {"mean_charges_e": {"Sc": 1.56, "Ge": -1.91, "C": -2.06}, "charges_of_unlike_sites_e": {"Sc1": 1.47, "Sc2": 1.62}, "mean_basin_volumes_Å3": {"Sc": 11.3, "Ge": 30.0, "C": 16.2}}, "ground_state": {"method": "r²SCAN", "program": "our DFT code", "energy_above_hull_meV_per_atom": 4, "magnetic_order": "ferromagnetic", "kind_of_order_is_decided_in_this_method": false}, "notes_on_the_results": {"notes": ["The remaining notes are on the crystal's structure and ground state.", "The magnetic order is undecided, since the lowest states are too close to rank with confidence. DFT often gives a metal weak moments that the real one lacks, so this one's may not be real."]}, "run_times": {"this_property": ["Our DFT code, r²SCAN single point with Bader charges (18 atoms, 441 k-points, spin-polarised): 49 s on 16 vCPUs (AMD EPYC)."]}}